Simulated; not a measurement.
{"material": "Amm2 BaTiO₃(100) on Fm-3m LiH(100)", "family": "junctions of semiconductors and insulators", "design": {"substrate": "LiH", "film": "BaTiO3 Amm2", "fit": 1}, "method": "One abrupt interface between two stoichiometric slabs in vacuum, at 0 K, with the film strained to the substrate. The bulk runs that line the slabs up are on that build too, but HSE06's edges are from an earlier one, and keep the places that they have there against the middle of r²SCAN+rVV10's gap. Indices are on the axes of each space group's standard setting. Each crystal was relaxed beforehand in r²SCAN+rVV10 in VASP. The learned potential PET-MAD ranked its faces and endings, and with D3 chose the arrangement, and but for magnetic metals and some other magnets set the film's thinning and inner displacements and each slab's far face, which DFT at first holds as they are. On earlier builds of our DFT code (PAW, 480 eV, dipole correction), r²SCAN+rVV10 first relaxed up to 6 Å on each side of the interface, and the same atoms of each slab alone, for up to three pairs of endings. The reported pair is the one that then had the highest work of separation less the cost of its two cuts, which is the potential's less what the bare slabs gain in DFT. Our DFT code's own optimiser moved every atom of the film, in the joined cell and alone, and the substrate's outer layers in the joined cell. The bare substrate stayed as it was. Band edges are those of the unstrained bulk crystals in HSE06, plus any spin–orbit shift, lined up by the atoms' potentials in each slab's middle, and followed to the interface along any field there. The spin–orbit shifts of BaTiO₃ are from r²SCAN in VASP.", "check_against_measurements": {"summary": "The valence offsets were compared with published measurements on 103 pairs, whatever face was measured, and the conduction offsets on 40, many of them derived from measured gaps. They were 0.91 and 0.93 eV off (root mean square). Half of the valence offsets were within 0.38 eV, but 19 missed by over 1 eV, and the worst by 3.9 eV. Sorted afterwards, those with a face that is said to be made neutral by a partly filled plane, or with a warning of a field, did no better than predicting no change, and those with a gap of over 6 eV were about 1.2 eV off. The work and the dipole are unchecked. About a fifth of the library was added after this comparison: most of its magnets, ordered alloys and semimetals, every crystal of over 24 atoms, and those with Pr, Nd or a noble gas.", "properties": {"valence offset": {"bar": "missed, with a mean error in a change of 0.92 eV, against a bar of 0.35 and 1.76 for predicting no change", "least_change_taken_as_resolved": "0.95 eV"}, "conduction offset": {"bar": "missed, with a mean error in a change of 0.70 eV, against a bar of 0.35 and 1.42 for predicting no change", "least_change_taken_as_resolved": "0.95 eV"}}}, "known_limit": "Our DFT code often warns that a k-mesh, which is shifted off Γ, lacks the crystal's symmetry. For 107 bulk crystals with that warning, the HSE06 gaps were within 0.1 eV of VASP's. Its effect on the slabs is untested.", "warnings": ["Nothing tests how far the two crystals would react in time, or whether this interface could be grown. Other faces, endings or oxygen contents can give very different values."], "caution": "Some of these results are doubtful; see the notes after them.", "substrate": {"formula": "LiH", "space_group": "Fm-3m", "lattice_lengths_A": [3.991, 3.991, 3.991], "face": "(100)", "cells_in_the_ending": 1, "outer_planes_before_relaxing": "LiH, LiH at 2.0 Å", "on_the_relaxed_bare_face": "each element's outermost atom lies at a depth of 0.0 Å for H and 0.0 Å for Li", "hse06_gap_eV": 3.96, "r2scan_rvv10_gap_without_spin_orbit_coupling_eV": 3.59, "spin_orbit_coupling_included": false, "bare_ionisation_energy_eV": 5.22, "bare_electron_affinity_eV": 1.26}, "film": {"formula": "BaTiO3", "space_group": "Amm2", "lattice_lengths_A": [3.972, 5.668, 5.683], "face": "(100)", "cells_in_the_ending": 1, "outer_planes_before_relaxing": "TiO₂, BaO at 2.0 Å", "on_the_relaxed_bare_face": "each element's outermost atom lies at a depth of 0.0 Å for O, 0.1 Å for Ti and 1.9 Å for Ba", "note": "The lattice lengths are the unstrained crystal's, and the bare levels the strained film's.", "hse06_gap_eV": 3.52, "r2scan_rvv10_gap_without_spin_orbit_coupling_eV": 2.44, "spin_orbit_coupling_included": true, "bare_ionisation_energy_eV": 7.44, "bare_electron_affinity_eV": 3.92}, "fit": "1 cell of BaTiO₃(100) on 2 of LiH(100), with [01-1] along [001], in 15.9 Å² and 61 atoms; the film is strained by −0.4% and −0.7% in the plane, and started at +0.6% along its normal", "values": {"valence_offset_eV": -1.82, "conduction_offset_eV": -2.27, "work_of_separation_J_per_m2": 1.54, "shortest_distance_across_A": 1.96, "interface_dipole_eV": 0.39, "alignment": "staggered (type II), with the lower conduction edge in BaTiO₃ and the higher valence edge in LiH"}, "standard_errors": {}, "definitions": {"valence_offset_eV": "The film's valence edge less the substrate's.", "conduction_offset_eV": "The film's conduction edge less the substrate's.", "work_of_separation_J_per_m2": "The energy to part the interface into two relaxed slabs, with the film still strained.", "shortest_distance_across_A": "The shortest distance between an atom of the substrate and one of the film.", "interface_dipole_eV": "How far joining raises the film's levels against the substrate's, from where a common vacuum level puts them."}, "search": ["the learned potential PET-MAD, with D3's dispersion, relaxed 32 placings of 2 pairs of endings, and has a work of separation of 1.73 J/m² for this one", "LiH ends, before relaxing and in one cell of its face, in LiH, LiH at 2.0 Å", "BaTiO₃ ends, before relaxing and in one cell of its face, in TiO₂, BaO at 2.0 Å"], "other_endings": ["ranked 0.81 J/m² behind, while the films were nearly rigid, was the pair with BaTiO₃ ending in BaO, TiO₂ at 2.0 Å", "only the first pair of endings had its film freed, so the others' values aren't given"], "bonding": "shortest distance across 1.96 Å (Ti–H, the film's atom first); contacts within 1.17 times their covalent radii and 0.7 Å of both atoms' shortest: Ti–H 6.3 per nm² at 1.96 Å, O–Li 12.6 per nm² at 2.02 Å", "structure": {"cell_A": [[2.822, 2.822, 0.0], [-2.822, 2.822, 0.0], [0.0, 0.0, 50.4]], "symbols": "Li H Li H Li H Li H Li H Li H Li H Li H Li H Li H Li H Li H Li H Li H Li H Li H Li H Li H Ba O Ti O O Ba O Ti O O Ba O Ti O O Ba O Ti O O Ba O Ti O O", "substrate_atoms": 36, "positions_from_the_learned_potential_A": [[-0.0, 5.64, 7.33], [1.41, 1.41, 7.27], [1.41, 1.41, 9.25], [-2.82, 2.82, 9.26], [2.82, 2.82, 11.24], [1.41, 1.41, 11.24], [1.41, 1.41, 13.23], [-0.0, 2.82, 13.23], [0.0, 0.0, 15.23], [1.41, 1.41, 15.23], [1.41, 1.41, 17.22], [-0.0, 2.82, 17.22], [2.82, 2.82, 19.21], [-1.41, 4.23, 19.16], [-1.41, 4.23, 21.19], [-2.82, 2.82, 21.14], [2.8, 2.82, 23.25], [-1.41, 4.23, 22.97], [-0.0, 2.82, 7.33], [-1.41, 1.41, 7.27], [1.41, 4.23, 9.25], [0.0, 2.82, 9.26], [-0.0, 2.82, 11.24], [1.41, 4.23, 11.24], [1.41, 4.23, 13.23], [-0.0, 5.64, 13.23], [0.0, 2.82, 15.23], [1.41, 4.23, 15.23], [1.41, 4.23, 17.22], [2.82, 2.82, 17.22], [-0.0, 2.82, 19.2], [-1.41, 1.41, 19.18], [-1.41, 1.41, 21.14], [0.01, 2.82, 21.14], [0.02, 2.82, 23.25], [1.42, 4.22, 23.36], [1.42, 1.47, 43.08], [1.41, 4.22, 43.13], [-1.41, 1.5, 41.21], [-0.01, 2.81, 41.21], [-2.81, 2.82, 41.21], [1.42, 1.47, 39.17], [1.41, 4.23, 39.19], [-1.39, 1.55, 37.15], [-0.02, 2.79, 37.22], [0.01, 5.62, 37.22], [1.42, 1.48, 35.19], [-1.41, 1.42, 35.25], [-1.39, 1.55, 33.16], [-0.02, 2.79, 33.23], [0.01, 5.62, 33.22], [1.42, 1.48, 31.2], [-1.41, 1.42, 31.25], [-1.41, 1.53, 29.24], [-0.02, 2.8, 29.23], [-2.8, 2.8, 29.23], [1.42, 1.48, 27.19], [-1.41, 1.41, 27.25], [-1.41, 1.56, 25.33], [-0.02, 2.78, 25.22], [0.03, 5.6, 25.22]], "relaxed_positions_A": [[-0.0, 5.64, 7.33], [1.41, 1.41, 7.27], [1.41, 1.41, 9.25], [-2.82, 2.82, 9.26], [2.82, 2.82, 11.24], [1.41, 1.41, 11.24], [1.41, 1.41, 13.23], [0.0, 2.82, 13.23], [0.0, 0.0, 15.23], [1.41, 1.41, 15.23], [1.41, 1.41, 17.22], [0.0, 2.82, 17.22], [2.82, 2.82, 19.23], [-1.41, 4.23, 19.22], [-1.41, 4.23, 21.29], [-2.82, 2.82, 21.25], [2.8, 2.83, 23.38], [-1.41, 4.22, 23.12], [-0.0, 2.82, 7.33], [-1.41, 1.41, 7.27], [1.41, 4.23, 9.25], [0.0, 2.82, 9.26], [0.0, 2.82, 11.24], [1.41, 4.23, 11.24], [1.41, 4.23, 13.23], [0.0, 5.64, 13.23], [0.0, 2.82, 15.23], [1.41, 4.23, 15.23], [1.41, 4.23, 17.22], [2.82, 2.82, 17.22], [0.0, 2.82, 19.23], [-1.41, 1.41, 19.23], [-1.41, 1.41, 21.17], [0.0, 2.82, 21.25], [0.02, 2.82, 23.38], [1.42, 4.21, 23.55], [1.41, 1.46, 43.27], [1.42, 4.24, 43.31], [-1.41, 1.49, 41.41], [-0.01, 2.83, 41.4], [-2.81, 2.83, 41.4], [1.41, 1.46, 39.35], [1.41, 4.24, 39.37], [-1.41, 1.53, 37.38], [-0.02, 2.8, 37.38], [0.02, 5.63, 37.38], [1.41, 1.47, 35.38], [-1.41, 1.41, 35.39], [-1.41, 1.54, 33.4], [-0.02, 2.8, 33.39], [0.03, 5.62, 33.39], [1.41, 1.47, 31.39], [-1.41, 1.41, 31.4], [-1.41, 1.54, 29.42], [-0.02, 2.8, 29.41], [-2.79, 2.8, 29.41], [1.41, 1.48, 27.36], [-1.41, 1.4, 27.42], [-1.41, 1.57, 25.5], [-0.03, 2.77, 25.4], [0.04, 5.59, 25.4]], "largest_force_eV_per_A": 0.034}, "notes_on_the_results": {"warnings": ["The film is thin, and has vacuum above it, so one under an electrode could keep more polarisation. Where the cell is wide enough, it may have lost its field by splitting into columns that are polarised in opposite directions, in a pattern that depends on the cell and can differ between the joined cell and the film alone. The comparison with measurements had nearly rigid films, and doesn't test a freed one.", "The pairs of endings were ranked with nearly rigid films, and another could come first if its film were freed too. The standard errors don't allow for that, or for a tie."]}, "run_times": ["structure search with the learned potential PET-MAD and D3 (61 atoms): 177 s on 16 vCPUs (AMD EPYC).", "r²SCAN+rVV10 potentials and edges of a bulk crystal in our DFT code, 2 runs (2 to 5 atoms): 5 to 17 s each on 16 vCPUs (AMD EPYC, Intel Xeon).", "HSE06 band edges of a bulk crystal in our DFT code, 2 runs (2 to 5 atoms): 6 to 19 s each on 16 vCPUs (Intel Xeon).", "r²SCAN+rVV10 relaxation of a slab in our DFT code, 4 runs (25 to 61 atoms): 31 to 91 s each on 16 vCPUs (AMD EPYC).", "r²SCAN+rVV10 single point of a slab in our DFT code, 4 runs (25 to 61 atoms): 12 to 44 s each on 16 vCPUs (AMD EPYC).", "r²SCAN+rVV10 relaxation of a slab in our DFT code (25 atoms): 58 s on 16 vCPUs (AMD EPYC).", "r²SCAN+rVV10 single point of a slab in our DFT code (25 atoms): 44 s on 16 vCPUs (AMD EPYC).", "r²SCAN+rVV10 single point of a slab in our DFT code, 5 runs (25 to 61 atoms): 10 to 42 s each on 8 vCPUs (AMD EPYC, Intel Xeon).", "potentials and band edges of a bulk crystal in our DFT code, in r²SCAN+rVV10, 2 runs (2 to 5 atoms): 5 to 8 s each on 16 vCPUs (AMD EPYC, Intel Xeon).", "r²SCAN+rVV10 relaxation of a slab in our DFT code, by its own optimiser, 2 runs (25 to 61 atoms): 18 to 33 s each on 16 vCPUs (AMD EPYC).", "HSE06 band edges of LiH, at listed points and over the zone, in our DFT code (2 atoms): 6 s on 16 vCPUs (Intel Xeon).", "HSE06 band edges of BaTiO₃, at listed points and over the zone, in our DFT code (5 atoms): 12 s on 16 vCPUs (Intel Xeon)."]}